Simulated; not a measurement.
{"material": "C2/m Ga₂O₃(100) on F-43m InAs(100)", "family": "junctions of semiconductors and insulators", "design": {"substrate": "InAs", "film": "Ga2O3", "fit": 1}, "method": "One abrupt interface between two stoichiometric slabs in vacuum, at 0 K, with the film strained to the substrate. Indices are on the axes of each space group's standard setting. Each crystal was relaxed beforehand in r²SCAN+rVV10 in VASP. The learned potential PET-MAD ranked its faces and endings, and with D3 chose the arrangement, and but for magnetic metals and some other magnets set the film's thinning and inner displacements and each slab's far face, which DFT holds as they are. r²SCAN+rVV10 in our DFT code (PAW, 480 eV, dipole correction) relaxed up to 6 Å on each side of the interface, and the same atoms of each slab alone, for up to three pairs of endings. The values are those of the pair with the highest work of separation less the cost of its two cuts, which is the potential's less what the bare slabs gain in DFT. Band edges are those of the unstrained bulk crystals in HSE06, plus any spin–orbit shift from r²SCAN in VASP, lined up by the atoms' potentials in each slab's middle, and followed to the interface along any field there.", "check_against_measurements": {"summary": "The valence offsets were compared with published measurements on 103 pairs, whatever face was measured, and the conduction offsets on 40, many of them derived from measured gaps. They were 0.91 and 0.93 eV off (root mean square). Half of the valence offsets were within 0.38 eV, but 19 missed by over 1 eV, and the worst by 3.9 eV. Sorted afterwards, those with a face that is said to be made neutral by a partly filled plane, or with a warning of a field, did no better than predicting no change, and those with a gap of over 6 eV were about 1.2 eV off. The work and the dipole are unchecked. About a fifth of the library was added after this comparison: most of its magnets, ordered alloys and semimetals, every crystal of over 24 atoms, and those with Pr, Nd or a noble gas.", "properties": {"valence offset": {"bar": "missed, with a mean error in a change of 0.92 eV, against a bar of 0.35 and 1.76 for predicting no change", "least_change_taken_as_resolved": "0.95 eV"}, "conduction offset": {"bar": "missed, with a mean error in a change of 0.70 eV, against a bar of 0.35 and 1.42 for predicting no change", "least_change_taken_as_resolved": "0.95 eV"}}}, "known_limit": "Our DFT code often warns that a k-mesh, which is shifted off Γ, lacks the crystal's symmetry. For 107 bulk crystals with that warning, the HSE06 gaps were within 0.1 eV of VASP's. Its effect on the slabs is untested.", "warnings": ["Nothing tests how far the two crystals would react in time, or whether this interface could be grown. Other faces, endings or oxygen contents can give very different values."], "caution": "Some of these results are doubtful; see the notes after them.", "substrate": {"formula": "InAs", "space_group": "F-43m", "lattice_lengths_A": [6.088, 6.088, 6.088], "face": "(100)", "cells_in_the_ending": 2, "outer_planes_before_relaxing": "In, As₂ at 1.5 Å", "on_the_relaxed_bare_face": "each element's outermost atom lies at a depth of 0.0 Å for In and 0.2 Å for As", "hse06_gap_eV": 0.29, "r2scan_rvv10_gap_without_spin_orbit_coupling_eV": 0.12, "spin_orbit_coupling_included": true, "bare_ionisation_energy_eV": 4.78, "bare_electron_affinity_eV": 4.49}, "film": {"formula": "Ga2O3", "space_group": "C2/m", "lattice_lengths_A": [12.235, 3.04, 5.807], "face": "(100)", "cells_in_the_ending": 1, "outer_planes_before_relaxing": "GaO₂, Ga at 1.0 Å, O₂ at 2.1 Å", "on_the_relaxed_bare_face": "each element's outermost atom lies at a depth of 0.0 Å for O and 0.3 Å for Ga", "note": "The lattice lengths are the unstrained crystal's, and the bare levels the strained film's.", "hse06_gap_eV": 4.17, "r2scan_rvv10_gap_without_spin_orbit_coupling_eV": 2.97, "spin_orbit_coupling_included": true, "bare_ionisation_energy_eV": 8.08, "bare_electron_affinity_eV": 3.92}, "fit": "2 cells of Ga₂O₃(100) on 2 of InAs(100), with [010] along [001], in 37.1 Å² and 112 atoms; the film is strained by +4.8% and +0.1% in the plane and −2.7% along its normal", "values": {"valence_offset_eV": -3.15, "conduction_offset_eV": 0.72, "work_of_separation_J_per_m2": 0.65, "shortest_distance_across_A": 2.24, "interface_dipole_eV": 0.15, "alignment": "straddling (type I), with the lower conduction edge in InAs and the higher valence edge in InAs"}, "standard_errors": {}, "definitions": {"valence_offset_eV": "The film's valence edge less the substrate's.", "conduction_offset_eV": "The film's conduction edge less the substrate's.", "work_of_separation_J_per_m2": "The energy to part the interface into two relaxed slabs, with the film still strained.", "shortest_distance_across_A": "The shortest distance between an atom of the substrate and one of the film.", "interface_dipole_eV": "How far joining raises the film's levels against the substrate's, from where a common vacuum level puts them."}, "search": ["the learned potential PET-MAD, with D3's dispersion, relaxed 32 placings of 2 pairs of endings, and has a work of separation of 0.64 J/m² for this one", "InAs(100) is made neutral by a partly filled outer plane, and ends, before relaxing and in 2 cells of its face, in In, As₂ at 1.5 Å", "Ga₂O₃ ends, before relaxing and in one cell of its face, in GaO₂, Ga at 1.0 Å, O₂ at 2.1 Å"], "other_endings": ["in the same DFT with InAs ending in As, In₂ at 1.5 Å, which ranks 0.57 J/m² behind: valence offset −3.39 eV, conduction offset +0.48 eV, dipole −1.24 eV and work of separation 0.43 J/m², with a bare ionisation energy of 5.93 eV for InAs and O–As nearest across (its joined cell's furthest atom, of In, moved 0.83 Å; less sure, for a field in a slab)"], "bonding": "shortest distance across 2.24 Å (O–In, the film's atom first); contacts within 1.17 times their covalent radii and 0.7 Å of both atoms' shortest: O–In 2.7 per nm² at 2.24 Å, Ga–As 2.7 per nm² at 2.79 Å", "structure": {"cell_A": [[4.305, 4.305, 0.0], [-4.305, 4.305, 0.0], [0.0, 0.0, 60.48]], "symbols": "In As As In In As As In In As As In In As As In In As As In In As As In In As As In In As As In O O Ga Ga O O Ga Ga O O O O Ga Ga O O Ga Ga O O O O Ga Ga O O Ga Ga O O O O Ga Ga O O Ga Ga O O O O Ga Ga O O Ga Ga O O O O Ga Ga O O Ga Ga O O O O Ga Ga O O Ga Ga O O O O Ga Ga O O Ga Ga O O", "substrate_atoms": 32, "positions_from_the_learned_potential_A": [[-4.3, 4.3, 7.48], [1.82, 4.31, 7.6], [-1.81, 4.31, 7.6], [2.15, 2.16, 9.2], [-2.15, 2.15, 9.2], [-0.0, 2.15, 10.74], [0.0, 6.46, 10.74], [4.3, 4.3, 12.25], [-0.0, 4.3, 12.25], [2.15, 4.3, 13.77], [-2.15, 4.3, 13.77], [2.15, 2.15, 15.29], [-2.15, 2.15, 15.29], [-0.0, 2.15, 16.81], [0.0, 6.46, 16.81], [-4.3, 4.3, 18.34], [0.0, 4.3, 18.34], [2.15, 4.3, 19.86], [-2.15, 4.3, 19.86], [2.15, 2.15, 21.38], [2.15, 6.46, 21.38], [0.0, 2.15, 22.9], [0.0, 6.46, 22.9], [-4.3, 4.3, 24.42], [0.0, 4.3, 24.42], [2.14, 4.31, 25.92], [-2.14, 4.3, 25.92], [2.14, 2.16, 27.45], [-2.12, 2.16, 27.48], [0.02, 1.77, 29.01], [-0.0, 6.75, 29.03], [0.03, 4.26, 29.46], [-1.95, 4.2, 53.0], [-0.12, 2.37, 52.98], [0.04, 4.36, 52.73], [1.12, 1.13, 52.23], [-2.1, 6.5, 51.17], [0.02, 4.39, 50.85], [-1.03, 3.28, 49.84], [-0.04, 0.14, 49.24], [0.17, 2.08, 49.1], [-2.23, 4.49, 49.04], [-2.06, 6.45, 47.26], [-2.26, 2.38, 47.18], [-2.06, 4.34, 47.1], [1.07, 3.33, 46.37], [0.03, 2.22, 45.33], [-2.17, 4.43, 45.2], [-1.06, 5.47, 44.16], [-0.08, 2.32, 43.43], [0.12, 4.28, 43.35], [2.07, 2.35, 43.27], [0.09, 2.15, 41.48], [-2.26, 4.53, 41.4], [-2.06, 6.49, 41.32], [-1.08, 3.34, 40.59], [0.03, 4.38, 39.55], [2.13, 2.29, 39.41], [1.09, 1.17, 38.38], [-2.24, 2.32, 37.64], [-2.04, 4.28, 37.57], [-0.08, 2.36, 37.49], [0.1, 4.33, 35.69], [-0.16, 0.25, 35.6], [0.05, 2.2, 35.54], [-1.08, 5.54, 34.88], [-2.13, 4.41, 33.9], [-0.06, 2.32, 33.6], [1.07, 3.33, 32.59], [-2.28, 4.48, 32.05], [-2.03, 6.4, 31.78], [-0.15, 4.51, 31.65], [0.21, 6.35, 53.0], [2.03, 4.52, 52.98], [-2.11, 2.21, 52.73], [3.28, 3.28, 52.23], [-4.25, 4.35, 51.17], [-2.13, 2.23, 50.85], [1.12, 5.43, 49.84], [2.11, 2.29, 49.24], [2.32, 4.23, 49.1], [-0.08, 6.64, 49.04], [-4.21, 4.3, 47.26], [-0.1, 4.53, 47.18], [0.09, 6.49, 47.1], [-1.08, 1.18, 46.37], [2.19, 4.37, 45.33], [-0.02, 6.59, 45.2], [-3.21, 3.32, 44.16], [2.07, 4.47, 43.43], [-2.03, 2.12, 43.35], [-0.08, 0.2, 43.27], [2.24, 4.3, 41.48], [-0.11, 6.69, 41.4], [-4.22, 4.34, 41.32], [1.07, 5.49, 40.59], [-2.12, 2.23, 39.55], [-0.02, 0.13, 39.41], [3.24, 3.32, 38.38], [-0.08, 4.47, 37.64], [0.11, 6.43, 37.57], [2.07, 4.51, 37.49], [-2.07, 2.16, 35.69], [2.0, 2.43, 35.59], [2.19, 4.37, 35.53], [-3.28, 3.35, 34.87], [0.0, 6.55, 33.8], [2.08, 4.48, 33.57], [-1.16, 1.29, 32.54], [-0.05, 6.69, 31.87], [-4.22, 4.35, 31.83], [-2.35, 2.52, 31.73]], "relaxed_positions_A": [[-4.3, 4.3, 7.48], [1.82, 4.31, 7.6], [-1.81, 4.31, 7.6], [2.15, 2.16, 9.2], [-2.15, 2.15, 9.2], [-0.0, 2.15, 10.74], [0.0, 6.46, 10.74], [4.3, 4.3, 12.25], [0.0, 4.3, 12.25], [2.15, 4.3, 13.77], [-2.15, 4.3, 13.77], [2.15, 2.15, 15.29], [-2.15, 2.15, 15.29], [0.0, 2.15, 16.81], [0.0, 6.46, 16.81], [-4.3, 4.3, 18.34], [0.0, 4.3, 18.34], [2.15, 4.3, 19.86], [-2.15, 4.3, 19.86], [2.15, 2.15, 21.38], [2.15, 6.46, 21.38], [0.0, 2.15, 22.9], [0.0, 6.46, 22.9], [-4.3, 4.3, 24.42], [0.0, 4.3, 24.42], [2.14, 4.31, 25.94], [-2.14, 4.3, 25.94], [2.11, 2.15, 27.47], [-2.11, 2.16, 27.48], [0.0, 1.77, 29.07], [-0.01, 6.74, 29.05], [0.01, 4.25, 29.45], [-1.95, 4.21, 52.99], [-0.12, 2.38, 52.97], [0.04, 4.37, 52.72], [1.12, 1.14, 52.21], [-2.1, 6.51, 51.16], [0.02, 4.39, 50.84], [-1.03, 3.29, 49.83], [-0.04, 0.14, 49.22], [0.17, 2.09, 49.09], [-2.23, 4.5, 49.03], [-2.06, 6.46, 47.24], [-2.26, 2.38, 47.17], [-2.06, 4.34, 47.09], [1.08, 3.34, 46.36], [0.03, 2.23, 45.32], [-2.17, 4.44, 45.18], [-1.06, 5.48, 44.15], [-0.08, 2.32, 43.41], [0.12, 4.28, 43.34], [2.07, 2.36, 43.26], [0.09, 2.16, 41.46], [-2.26, 4.54, 41.38], [-2.06, 6.5, 41.31], [-1.08, 3.34, 40.57], [0.03, 4.38, 39.54], [2.13, 2.29, 39.4], [1.09, 1.18, 38.36], [-2.24, 2.33, 37.63], [-2.04, 4.29, 37.55], [-0.08, 2.37, 37.47], [0.11, 4.33, 35.69], [-0.16, 0.26, 35.62], [0.06, 2.21, 35.52], [-1.08, 5.55, 34.87], [-2.14, 4.42, 33.91], [-0.06, 2.32, 33.61], [1.07, 3.33, 32.58], [-2.25, 4.48, 32.05], [-2.02, 6.4, 31.8], [-0.15, 4.52, 31.67], [0.21, 6.36, 52.99], [2.03, 4.53, 52.97], [-2.11, 2.22, 52.72], [3.28, 3.29, 52.21], [-4.25, 4.36, 51.16], [-2.13, 2.24, 50.84], [1.12, 5.44, 49.83], [2.11, 2.3, 49.22], [2.32, 4.24, 49.09], [-0.08, 6.65, 49.03], [-4.21, 4.31, 47.24], [-0.1, 4.54, 47.17], [0.09, 6.49, 47.09], [-1.08, 1.19, 46.36], [2.19, 4.38, 45.32], [-0.02, 6.59, 45.18], [-3.21, 3.33, 44.15], [2.07, 4.48, 43.41], [-2.03, 2.13, 43.34], [-0.08, 0.21, 43.26], [2.24, 4.31, 41.46], [-0.11, 6.69, 41.38], [-4.22, 4.35, 41.31], [1.07, 5.5, 40.57], [-2.12, 2.23, 39.54], [-0.02, 0.14, 39.4], [3.24, 3.33, 38.36], [-0.08, 4.48, 37.63], [0.11, 6.44, 37.55], [2.07, 4.52, 37.47], [-2.07, 2.16, 35.69], [2.01, 2.43, 35.61], [2.2, 4.38, 35.51], [-3.28, 3.36, 34.85], [0.0, 6.57, 33.79], [2.09, 4.49, 33.57], [-1.14, 1.29, 32.53], [-0.04, 6.69, 31.84], [-4.2, 4.35, 31.86], [-2.34, 2.53, 31.75]], "largest_force_eV_per_A": 0.055}, "notes_on_the_results": {"warnings": ["InAs's bare levels, and so the dipole, are those of its partly filled plane, and may be far from a real surface's. So may the line-up, where the crystals hardly bond.", "r²SCAN all but closes InAs's gap, so its edges are less sure.", "Alone, the slab of InAs has rearranged, moving an atom of In by 1.2 Å, much as in the joined cell. Its bare levels are that slab's, and the work is measured against it."]}, "run_times": ["structure search with the learned potential PET-MAD and D3 (112 atoms): 206 s on 16 vCPUs (AMD EPYC).", "r²SCAN+rVV10 potentials and edges of a bulk crystal in our DFT code, 2 runs (2 to 10 atoms): 4 to 6 s each on 16 vCPUs (AMD EPYC).", "HSE06 band edges of a bulk crystal in our DFT code, 2 runs (2 to 10 atoms): 6 to 10 s each on 16 vCPUs (AMD EPYC).", "r²SCAN+rVV10 relaxation of a slab in our DFT code, 5 runs (32 to 112 atoms): 38 to 602 s each on 16 vCPUs (AMD EPYC, Intel Xeon).", "r²SCAN+rVV10 single point of a slab in our DFT code, 5 runs (32 to 112 atoms): 22 to 204 s each on 16 vCPUs (AMD EPYC, Intel Xeon)."]}